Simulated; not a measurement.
{"material": "F-43m GaSb(110) on F-43m SiC(110)", "family": "junctions of semiconductors and insulators", "design": {"substrate": "SiC", "film": "GaSb", "fit": 1}, "method": "One abrupt interface between two stoichiometric slabs in vacuum, at 0 K, with the film strained to the substrate. Indices are on the axes of each space group's standard setting. Each crystal was relaxed beforehand in r²SCAN+rVV10 in VASP. The learned potential PET-MAD ranked its faces and endings, and with D3 chose the arrangement, and but for magnetic metals and some other magnets set the film's thinning and inner displacements and each slab's far face, which DFT holds as they are. r²SCAN+rVV10 in our DFT code (PAW, 480 eV, dipole correction) relaxed up to 6 Å on each side of the interface, and the same atoms of each slab alone, for up to three pairs of endings. The values are those of the pair with the highest work of separation less the cost of its two cuts, which is the potential's less what the bare slabs gain in DFT. Band edges are those of the unstrained bulk crystals in HSE06, plus any spin–orbit shift from r²SCAN in VASP, lined up by the atoms' potentials in each slab's middle, and followed to the interface along any field there.", "check_against_measurements": {"summary": "The valence offsets were compared with published measurements on 103 pairs, whatever face was measured, and the conduction offsets on 40, many of them derived from measured gaps. They were 0.91 and 0.93 eV off (root mean square). Half of the valence offsets were within 0.38 eV, but 19 missed by over 1 eV, and the worst by 3.9 eV. Sorted afterwards, those with a face that is said to be made neutral by a partly filled plane, or with a warning of a field, did no better than predicting no change, and those with a gap of over 6 eV were about 1.2 eV off. The work and the dipole are unchecked. About a fifth of the library was added after this comparison: most of its magnets, ordered alloys and semimetals, every crystal of over 24 atoms, and those with Pr, Nd or a noble gas.", "properties": {"valence offset": {"bar": "missed, with a mean error in a change of 0.92 eV, against a bar of 0.35 and 1.76 for predicting no change", "least_change_taken_as_resolved": "0.95 eV"}, "conduction offset": {"bar": "missed, with a mean error in a change of 0.70 eV, against a bar of 0.35 and 1.42 for predicting no change", "least_change_taken_as_resolved": "0.95 eV"}}}, "known_limit": "Our DFT code often warns that a k-mesh, which is shifted off Γ, lacks the crystal's symmetry. For 107 bulk crystals with that warning, the HSE06 gaps were within 0.1 eV of VASP's. Its effect on the slabs is untested.", "warnings": ["Nothing tests how far the two crystals would react in time, or whether this interface could be grown. Other faces, endings or oxygen contents can give very different values."], "substrate": {"formula": "SiC", "space_group": "F-43m", "lattice_lengths_A": [4.35, 4.35, 4.35], "face": "(110)", "cells_in_the_ending": 1, "outer_planes_before_relaxing": "SiC, SiC at 1.5 Å", "on_the_relaxed_bare_face": "each element's outermost atom lies at a depth of 0.0 Å for C and 0.2 Å for Si", "hse06_gap_eV": 2.22, "r2scan_rvv10_gap_without_spin_orbit_coupling_eV": 1.68, "spin_orbit_coupling_included": false, "bare_ionisation_energy_eV": 6.72, "bare_electron_affinity_eV": 4.49}, "film": {"formula": "GaSb", "space_group": "F-43m", "lattice_lengths_A": [6.11, 6.11, 6.11], "face": "(110)", "cells_in_the_ending": 1, "outer_planes_before_relaxing": "GaSb, GaSb at 2.2 Å", "on_the_relaxed_bare_face": "each element's outermost atom lies at a depth of 0.0 Å for Sb and 0.8 Å for Ga", "note": "The lattice lengths are the unstrained crystal's, and the bare levels the strained film's.", "hse06_gap_eV": 0.61, "r2scan_rvv10_gap_without_spin_orbit_coupling_eV": 0.49, "spin_orbit_coupling_included": true, "bare_ionisation_energy_eV": 4.59, "bare_electron_affinity_eV": 3.98}, "fit": "1 cell of GaSb(110) on 2 of SiC(110), with [1-10] along [001], in 26.8 Å² and 70 atoms; the film is strained by +0.7% and +0.7% in the plane and −0.3% along its normal", "values": {"valence_offset_eV": 1.81, "conduction_offset_eV": 0.21, "work_of_separation_J_per_m2": 1.5, "shortest_distance_across_A": 2.07, "interface_dipole_eV": -0.31, "alignment": "staggered (type II), with the lower conduction edge in SiC and the higher valence edge in GaSb"}, "standard_errors": {}, "definitions": {"valence_offset_eV": "The film's valence edge less the substrate's.", "conduction_offset_eV": "The film's conduction edge less the substrate's.", "work_of_separation_J_per_m2": "The energy to part the interface into two relaxed slabs, with the film still strained.", "shortest_distance_across_A": "The shortest distance between an atom of the substrate and one of the film.", "interface_dipole_eV": "How far joining raises the film's levels against the substrate's, from where a common vacuum level puts them."}, "search": ["the learned potential PET-MAD, with D3's dispersion, relaxed 32 placings, and has a work of separation of 1.46 J/m² for this one", "SiC ends, before relaxing and in one cell of its face, in SiC, SiC at 1.5 Å", "GaSb ends, before relaxing and in one cell of its face, in GaSb, GaSb at 2.2 Å"], "other_endings": [], "bonding": "shortest distance across 2.07 Å (Ga–C, the film's atom first); contacts within 1.17 times their covalent radii and 0.7 Å of both atoms' shortest: Ga–C 3.7 per nm² at 2.07 Å, Sb–Si 3.7 per nm² at 2.54 Å", "structure": {"cell_A": [[0.0, 4.35, 0.0], [-6.152, 0.0, 0.0], [0.0, 0.0, 53.76]], "symbols": "Si C Si C Si C Si C Si C Si C Si C Si C Si C Si C Si C Si C Si C Si C Si C Si C Si C Si C Si C Si C Si C Si C Si C Si C Ga Sb Ga Sb Ga Sb Ga Sb Ga Sb Ga Sb Ga Sb Ga Sb Ga Sb Ga Sb Ga Sb", "substrate_atoms": 48, "positions_from_the_learned_potential_A": [[-1.54, 1.95, 6.76], [-3.08, 1.13, 6.53], [-3.08, 0.0, 8.0], [-1.54, 3.29, 8.03], [-1.54, 2.17, 9.6], [-3.08, 1.08, 9.58], [-3.08, 0.0, 11.12], [-1.54, 3.27, 11.12], [-1.54, 2.18, 12.66], [-3.08, 1.09, 12.66], [-3.08, 0.0, 14.19], [-1.54, 3.26, 14.19], [-1.54, 2.18, 15.73], [-3.08, 1.09, 15.73], [-3.08, 0.0, 17.27], [-1.54, 3.26, 17.27], [-1.54, 2.18, 18.81], [-3.08, 1.09, 18.8], [-3.08, 4.35, 20.31], [-1.54, 3.26, 20.37], [-1.52, 2.16, 21.91], [-3.07, 1.12, 21.87], [-3.12, 4.13, 23.11], [-1.55, 3.31, 23.43], [-4.62, 1.95, 6.76], [-0.0, 1.13, 6.53], [-0.0, 0.0, 8.0], [-4.62, 3.29, 8.03], [-4.62, 2.17, 9.6], [-0.0, 1.08, 9.58], [-0.0, 0.0, 11.12], [-4.62, 3.27, 11.12], [-4.61, 2.18, 12.66], [0.0, 1.09, 12.66], [-6.15, 0.0, 14.19], [-4.61, 3.26, 14.19], [-4.61, 2.18, 15.73], [-6.15, 1.09, 15.73], [-6.15, 0.0, 17.27], [-4.61, 3.26, 17.27], [-4.62, 2.18, 18.8], [-0.0, 1.09, 18.81], [-6.15, 4.35, 20.34], [-4.62, 3.26, 20.33], [-4.62, 2.18, 21.9], [-6.15, 1.1, 21.89], [-6.1, 4.3, 23.38], [-4.62, 3.27, 23.35], [-1.09, 2.96, 46.46], [-5.97, 0.78, 47.23], [-4.65, 0.79, 44.92], [-3.11, 2.96, 44.79], [-1.53, 2.95, 42.66], [-6.14, 0.78, 42.69], [-4.62, 0.77, 40.52], [-3.09, 2.95, 40.52], [-1.54, 2.95, 38.37], [-0.02, 0.77, 38.37], [-4.62, 0.77, 36.21], [-3.09, 2.95, 36.21], [-1.54, 2.95, 34.06], [-0.02, 0.77, 34.06], [-4.62, 0.77, 31.9], [-3.09, 2.95, 31.9], [-1.57, 2.95, 29.71], [-0.04, 0.78, 29.79], [-4.57, 0.78, 27.71], [-3.13, 2.95, 27.56], [-1.52, 2.92, 25.46], [-0.12, 0.8, 25.77]], "relaxed_positions_A": [[-1.54, 1.95, 6.76], [-3.08, 1.13, 6.53], [-3.08, 0.0, 8.0], [-1.54, 3.29, 8.03], [-1.54, 2.17, 9.6], [-3.08, 1.08, 9.58], [-3.08, 0.0, 11.12], [-1.54, 3.27, 11.12], [-1.54, 2.18, 12.66], [-3.08, 1.09, 12.66], [-3.08, 0.0, 14.19], [-1.54, 3.26, 14.19], [-1.54, 2.18, 15.73], [-3.08, 1.09, 15.73], [-3.08, 0.0, 17.27], [-1.54, 3.26, 17.27], [-1.53, 2.18, 18.82], [-3.07, 1.09, 18.81], [-3.08, 4.34, 20.33], [-1.53, 3.26, 20.37], [-1.53, 2.17, 21.92], [-3.07, 1.11, 21.88], [-3.11, 4.15, 23.15], [-1.54, 3.31, 23.44], [-4.62, 1.95, 6.76], [-0.0, 1.13, 6.53], [-0.0, 0.0, 8.0], [-4.62, 3.29, 8.03], [-4.62, 2.17, 9.6], [-0.0, 1.08, 9.58], [-0.0, 0.0, 11.12], [-4.62, 3.27, 11.12], [-4.61, 2.18, 12.66], [0.0, 1.09, 12.66], [-6.15, 0.0, 14.19], [-4.61, 3.26, 14.19], [-4.61, 2.18, 15.73], [-6.15, 1.09, 15.73], [-6.15, 0.0, 17.27], [-4.61, 3.26, 17.27], [-4.62, 2.18, 18.81], [-0.0, 1.09, 18.81], [-6.15, 4.35, 20.35], [-4.62, 3.26, 20.34], [-4.61, 2.18, 21.92], [-6.15, 1.1, 21.9], [-6.08, 4.3, 23.39], [-4.6, 3.26, 23.4], [-1.11, 2.94, 46.48], [-5.99, 0.77, 47.25], [-4.67, 0.77, 44.93], [-3.13, 2.95, 44.81], [-1.55, 2.94, 42.67], [-6.16, 0.77, 42.7], [-4.64, 0.76, 40.53], [-3.11, 2.93, 40.53], [-1.56, 2.93, 38.38], [-0.03, 0.76, 38.38], [-4.64, 0.76, 36.22], [-3.11, 2.93, 36.22], [-1.56, 2.93, 34.07], [-0.03, 0.76, 34.07], [-4.64, 0.76, 31.92], [-3.11, 2.93, 31.92], [-1.58, 2.93, 29.73], [-0.06, 0.76, 29.81], [-4.58, 0.76, 27.75], [-3.14, 2.93, 27.57], [-1.54, 2.89, 25.47], [-0.12, 0.76, 25.78]], "largest_force_eV_per_A": 0.013}, "run_times": ["structure search with the learned potential PET-MAD and D3 (70 atoms): 147 s on 16 vCPUs (AMD EPYC).", "r²SCAN+rVV10 potentials and edges of a bulk crystal in our DFT code, 2 runs (2 atoms): 4 to 6 s each on 16 vCPUs (AMD EPYC, Intel Xeon).", "HSE06 band edges of a bulk crystal in our DFT code, 2 runs (2 atoms): 8 s each on 16 vCPUs (AMD EPYC, Intel Xeon).", "r²SCAN+rVV10 relaxation of a slab in our DFT code, 3 runs (22 to 70 atoms): 25 to 150 s each on 16 vCPUs (AMD EPYC).", "r²SCAN+rVV10 single point of a slab in our DFT code, 3 runs (22 to 70 atoms): 13 to 51 s each on 16 vCPUs (AMD EPYC)."]}